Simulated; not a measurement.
{"property": "ideal shear strength", "host": "ZrN", "host_structure": "rock-salt", "load": "shear on (1 1 0) along [1 -1 0]", "series": ["Ideal strengths of rock-salt ZrN", "The ideal strength of rock-salt crystals in shear on (1 1 0) along [1 -1 0]"], "definition": "The crystal's (1 1 0) planes, whose normal is z, are sheared evenly towards [1 -1 0], which is x, with its atoms and the other five stresses relaxed. The ideal strength is the first peak of the true stress against the engineering strain, along a path that keeps the cell's periodicity and the symmetry that the load leaves. It is an upper bound for a crystal with no defects, and real ones usually fail far below it.", "method": "r²SCAN, PBEsol and RPBE each relaxed the crystal and followed its own path, in VASP 6.6.1 (a patched build), in a cell of 2 atoms with 5,832 k-points and Methfessel–Paxton smearing of 0.2 eV. All values are from plane waves to 600 eV and the PAW datasets Zr_sv_GW and N_GW_new. Stresses were corrected for the basis's Pulay stress. An optimiser of ours relaxed whatever the load's symmetry leaves free, until what was left should change the stress by about 1% or 0.02 GPa, though a point, even the peak, can be some 6% high where the crystal is about to give way. The highest point was then nudged, within that symmetry, and relaxed again more tightly. A fall of under 2% or 0.12 GPa isn't counted as a peak. The peak is the highest calculated point, so its strain can be off by half a step, and its stress can be about 2% low. The runs had no spin, and at the highest stress a start from parallel moments found no lower state. r²SCAN's path was tested near its highest stress, and further back if it was unstable there. The test took the phonons by finite displacements (Phonopy), at the 16 wavevectors of a supercell of 32 atoms with 192 k-points, and long waves in every direction from the elastic constants under that stress. It misses instabilities at other wavevectors, and any that has healed by that strain. Wavevectors are in the conventional cell's reciprocal vectors. There is no spin–orbit coupling, zero-point motion or temperature.", "known_errors": "On the cases calculated so far, the main method missed its check against published measurements, most of them taken from abstracts or at second hand: a crystal's lowest limit in shear differed from the stress at an indenter's first pop-in by 38% (1.9 GPa) at the median of 22 crystals, and was the higher in 12, and the order was right in 83% of the pairs whose measurements differ by over 30%. In a sample of cases, a finer k-mesh with less smearing moved most peaks by under 1%, but several metals' by up to 7%. Where a curve pauses, the mesh can also decide whether that pause counts as the first peak, and so change the value severalfold. Single points in a second code, our DFT code, on the same structures gave most peak stresses within 2%, and all over 1 GPa within 6%. A metal's first slope is less certain than its peak. ", "peak_stress_GPa": {"r2SCAN": 26.3, "PBEsol": 27.9, "RPBE": 22.4}, "agreement": "The methods span 5.5 GPa, or 22% of their mean size.", "strain_at_the_peak_percent": {"r2SCAN": 18.8, "PBEsol": 17.5, "RPBE": 17.5}, "how_the_path_ends": {"r2SCAN, PBEsol and RPBE": "The stress passes through a smooth peak."}, "earlier_instability": "In r²SCAN the path becomes unstable at about 12.0% strain and 22.5 GPa, which is 85% of its highest stress, by a soft phonon at q = (1, 0, 0). Beyond that the crystal would leave this path. It may fail there, or turn into a less symmetric form that carries more, which wasn't followed.", "peak_stress_over_modulus_under_this_load_r2SCAN": 0.126, "unstrained_crystal": {"space_group": "Fm-3m (225)", "conventional_cell_to_which_the_indices_refer": {"r2SCAN": {"a_ang": 4.586}, "PBEsol": {"a_ang": 4.553}, "RPBE": {"a_ang": 4.619}}, "modulus_under_this_load_from_the_elastic_constants_r2SCAN_GPa": 209, "the_same_from_a_parabola_through_the_path's_first_three_points_r2SCAN_GPa": 208, "structure_r2SCAN": {"cell_ang": [[-1.621, -2.293, 1.621], [1.621, -2.293, 1.621], [0.0, 0.0, 3.243]], "atoms_ang": ["Zr 0.000 0.000 0.000", "N 0.000 -2.293 3.243"]}}, "path_r2SCAN": {"columns": ["strain_percent", "stress_GPa", "energy_meV_per_atom", "volume_change_percent", "strain_along_z_percent", "the_Zr–N_bond_that_stretches_most_ang"], "rows": ["0.0 | 0.0 | 0.0 | 0.0 | 0.0 | 2.293", "1.4 | 2.93 | 1.6 | 0.0 | 0.0 | 2.31", "3.5 | 7.35 | 9.7 | 0.2 | 0.2 | 2.336", "7.0 | 14.5 | 38.6 | 0.8 | 0.8 | 2.384", "10.5 | 20.6 | 85.0 | 1.7 | 1.7 | 2.438", "14.0 | 25.0 | 145.6 | 3.0 | 3.2 | 2.496", "17.5 | 26.3 | 213.3 | 4.6 | 5.2 | 2.56", "18.8 | 26.3 | 239.2 | 5.3 | 5.9 | 2.585", "21.0 | 26.2 | 281.2 | 6.5 | 7.2 | 2.627", "24.5 | 25.0 | 347.2 | 8.4 | 9.2 | 2.696"]}, "tests_of_stability_r2SCAN": {"columns": ["strain_percent", "lowest_phonon", "stiffness_of_the_softest_long_wave_GPa"], "rows": ["10.5 | 2.29 THz at q = (0.5, 0, -0.5) | 85.6", "14.0 | 4.00i THz at q = (1, 0, 0) | 56.6", "17.5 | 7.21i THz at q = (1, 0, 0) | 11.1"]}, "path_PBEsol_strain_percent_and_stress_GPa": "0.0 0.0; 1.4 3.17; 3.5 7.96; 7.0 15.7; 10.5 22.2; 14.0 26.6; 17.5 27.9; 21.0 27.7; 24.5 26.5", "path_RPBE_strain_percent_and_stress_GPa": "0.0 0.0; 1.4 2.62; 3.5 6.58; 7.0 13.0; 10.5 18.3; 14.0 21.8; 17.5 22.4; 21.0 22.1; 24.5 20.8", "at_the_highest_stress_r2SCAN": {"space_group": "C2/m (12)", "stresses_xx_yy_zz_yz_xz_xy_GPa_tension_positive": [-0.01, 0.0, -0.01, 0.0, 26.3, 0.0], "bonds_in_the_cell_with_their_lengths_unstrained_and_here_ang": ["2 Zr–N: 2.29 to 2.59", "2 Zr–N: 2.29 to 2.27", "2 Zr–N: 2.29 to 2.17"], "structure": {"cell_ang": [[-1.322, -2.272, 1.717], [1.932, -2.272, 1.717], [0.611, 0.0, 3.434]], "atoms_ang": ["Zr 0.000 0.000 0.000", "N 0.611 -2.272 3.434"]}}, "run_times": ["r²SCAN relaxation of the crystal, in VASP (2 atoms): 193 s on 16 vCPUs (AMD EPYC).", "r²SCAN relaxations along the path, in VASP, 2 runs (2 atoms): 944 to 1,257 s each on 16 vCPUs (AMD EPYC, Intel Xeon).", "r²SCAN single point at the peak, and a trial of moments, in VASP (2 atoms): 491 s on 16 vCPUs (Intel Xeon).", "r²SCAN phonons and stiffness of the unstrained crystal, in VASP (32 atoms): 1,596 s on 32 vCPUs (AMD EPYC).", "r²SCAN phonons and stiffness of the strained crystal, in VASP, 3 runs (32 atoms): 4,019 to 6,701 s each on 32 vCPUs (AMD EPYC, Intel Xeon).", "PBEsol relaxation of the crystal, in VASP (2 atoms): 30 s on 16 vCPUs (AMD EPYC).", "PBEsol relaxations along the path, in VASP (2 atoms): 793 s on 16 vCPUs (AMD EPYC).", "RPBE relaxation of the crystal, in VASP (2 atoms): 33 s on 16 vCPUs (AMD EPYC).", "RPBE relaxations along the path, in VASP (2 atoms): 840 s on 16 vCPUs (AMD EPYC)."]}